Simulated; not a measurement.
{"formula": "La6Pt13In4", "space_group": "Im-3m", "property": "Bader charges", "method": {"name": "r²SCAN, with Bader's analysis of the density", "program": "our DFT code", "known_error": "In our tests on over 100 crystals, our DFT code's and VASP's mean charges of an element differed by 0.01 e in the median, and by about 0.3 e at most, in perchlorates, where our DFT code's match a calculation with all the electrons."}, "notes": ["Sites are numbered by element in the order of the structure's list, and are given only where an element's atoms differ by 0.05 e or more.", "A Bader charge is not an oxidation state: in a salt it's usually smaller, and in an alloy it also counts how the atoms share the space.", "Our own script averages the atoms' charges, and gives any maximum of the density on a bond between two like atoms of a non-metal or metalloid to those atoms.", "Electrons between the atoms, as in an electride, count as an atom's unless the density has a maximum there.", "The values leave out spin–orbit coupling."], "values": {"mean_charges_e": {"La": 1.61, "Pt": -0.93, "In": 0.59}, "charges_of_unlike_sites_e": {"Pt1": -1.92, "Pt2": -0.84}, "mean_basin_volumes_Å3": {"La": 20.6, "Pt": 22.7, "In": 18.0}}, "structure": {"cell": {"a": 9.935}, "sites": [["La", "12e", 0.303, 0, 0], ["Pt", "2a", 0, 0, 0], ["Pt", "24h", 0, 0.3275, 0.3275], ["In", "8c", 0.25, 0.25, 0.25]], "relaxed_in": "r²SCAN", "starting_structure": "a guess, made by putting other elements into a known structure and scaling its cell"}, "ground_state": {"method": "r²SCAN", "program": "our DFT code", "energy_above_hull_meV_per_atom": 22, "magnetic_order": "none"}, "run_times": {"this_property": ["Our DFT code, r²SCAN single point with Bader charges (23 atoms, 6×6×6 k-mesh): 1.8 min on 4 vCPUs (Intel Xeon)."]}}